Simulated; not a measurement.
{"property": "local vibrational modes of a defect", "host": "polar orthorhombic HfO₂", "formula": "HfO2", "defect": "a vacancy of O paired with an interstitial H", "symbol": "v_O–H_i", "charge": "-3", "space_group_of_the_host": "Pca2_1", "series": ["Local modes of an interstitial H paired with another defect, in polar orthorhombic HfO₂", "Local modes of v_O–H_i in polar orthorhombic HfO₂, by charge", "Local modes of v_O–H_i(-3) across hosts"], "method": "Every value is calculated by DFT, and not measured, in the plane-wave PAW program VASP 6.6.1, and is in the meta-GGA r²SCAN unless it's under another method's name. The cell has 96 sites, on the lattice of r²SCAN in our DFT code, with one mean-value k-point, a cutoff of 500 eV and the PAW files H_GW, Hf_sv_GW and O_GW_new. Its charge has a uniform background, and its forces no correction for that. Each run began with a rough one in PBEsol, from neutral atoms, whose mismatch in charge can set off a BRMIX warning there. The form and spin that it starts from were the lowest at this charge in HSE06, in a search of many sites, shapes and spins in our DFT code, on an earlier build, in which this charge is stable for some Fermi levels. That leaves out states whose carrier spreads into the host's bands. Such a search misses a lower form in about 4% of cases. r²SCAN relaxed that start, and moved the light atom (H#1) by ±0.02 Å along three axes. The other force constants began as the perfect supercell's in r²SCAN, with guessed springs for new bonds. Those that a local mode needs were then calculated, by further moves along it, until at least 95% of it lay along calculated moves. That analysis is by our own code. To compare methods, the screened hybrid HSE06 and the GGAs PBEsol and RPBE were each set to relax the defect in that cell, and to move it there along the highest of those modes, up to three (only the highest of a degenerate set), allowing for a small change in their shape. All keep that one lattice. Each method's own would change its values. There is no dispersion term, spin–orbit coupling, temperature or zero-point expansion of the lattice.", "lab_check": "For modes of H, r²SCAN passed a check against 43 measured lines, mostly stretches, in Si, Ge, III–V and II–VI compounds and oxides. Taking the anharmonic fundamental where one is given, it was 3.3% off on average and 12% at worst, and its changes between defects in one host were 15% off, with the right sign in all 61 that were over 3%. Ten of those stretches have only a harmonic value, which was 5% too high on average. With the same anharmonic shifts, HSE06 was about 4% off (mostly too high), PBEsol 6% (mostly too low) and RPBE 3%. Over both H and heavier atoms, 45 isotope shifts were 4.6% off. Most of the measured lines were read in abstracts, reviews and tables, and no mode in a gap of the host's bands was among them.", "known_error": "In 95 defects in oxides, nitrides and other crystals with wide gaps, a cell of about twice this size changed local modes by 0.5% on average and 2.6% at most, but for one that relaxed otherwise. A 2×2×2 k-mesh changed those of about 120 defects by 0.2% on average and 3% at most. Harder PAW files at 950 eV changed 115 defects' modes by 0.5% on average and 7% at most. Moving every atom changed three defects' by at most 0.2%. A mode near a band's edge can count as local in one cell and not in another, and one can be missed if it's weakly localised, above all in a gap, or if it lies mostly on a displaced neighbour. Under 1,000 cm⁻¹ HSE06's values, which come from its forces, are now and then rough. ", "definitions": "A local mode here lies outside the perfect crystal's phonon bands (over 1% above their top, or in a gap and 2.5% clear of them), and has at least 30% of its kinetic energy on the light atoms and their neighbours. The defect's other atoms may have modes of their own, which are given apart, and only where they were calculated and lie over 2% above the bands. The point group is that of the atoms within about 3 Å of the defect, to 0.05 Å. Modes that it makes degenerate are given as one, at their mean, since the cell's shape and its k-points can split them, and can lower the point group too. Wavenumbers are harmonic unless they're called anharmonic, and are for each element's commonest isotope. Whether a mode shows in infrared absorption or Raman scattering isn't calculated. A light atom's force constants and own wavenumbers are with every other atom held, along its three principal axes, and aren't lines of a spectrum. Its quartiles are those of the wavenumbers among which its kinetic energy along that axis is shared once all atoms move. Inside the host's bands these are rough, since they rest mostly on the perfect crystal's force constants, and are no sharp lines. A small v is a vacancy.", "notes": ["In the search r²SCAN preferred a somewhat different structure, so in r²SCAN this one may be metastable."], "structure_in_r²SCAN": {"shape": "One H lies between the sites, with 2 Hf at 1.87 to 1.92 Å and 2 O at 2.12 to 2.23 Å. A 3-fold site of O is empty, 1.49 Å from the H. Of the host's other atoms, these have drawn together: Hf–Hf from 3.75 to 3.12 Å and O–Hf from 3.25 to 2.58 Å.", "point_group": "C1", "atoms_Å": {"H#1": "0.000 0.000 0.000", "Hf#2": "-0.069 -1.796 -0.521", "Hf#3": "-0.545 0.604 1.742", "O#4": "1.022 1.774 0.544", "O#5": "-1.363 -0.507 -1.697", "Hf#6": "2.164 0.386 -0.515"}, "largest_force_left_eV/Å": 0.007}, "electrons_in_r²SCAN": {"net_spin_μB": 0, "least_gap_within_one_spin_at_the_k_point_eV": 1.36, "energies_of_other_net_spins_above_it_unrelaxed_eV": {"2 μB": 1.08}}, "top_of_the_host's_phonon_bands_in_r²SCAN": "786 cm⁻¹, from the force constants of a perfect cell of 144 sites. Those lack the long-range field of the longest longitudinal optical waves, which may lie higher, or in a gap. Without that field a gap among the optical bands can also close, and a mode in it then isn't listed.", "local_modes": [{"r²SCAN_wavenumber_cm⁻¹": 1865, "degeneracy": 1, "lies": "137% above the host's phonon bands", "shares_of_its_kinetic_energy": {"H#1": 0.99}, "moves_for_a_longest_of_1": {"H#1": "0.06 0.81 0.58"}, "changes_of_bonds_with_those_moves": {"H#1–Hf#2": 0.94, "H#1–Hf#3": -0.77, "H#1–O#4": -0.87, "H#1–O#5": 0.67}, "isotopes_in_r²SCAN": [{"change": "D in place of H at H#1", "wavenumber_cm⁻¹": 1325, "shift_cm⁻¹": -540.5, "ratio_of_H's_to_D's": 1.408}], "by_method_cm⁻¹": {"r²SCAN": 1865, "HSE06": 1847, "PBEsol": 1810, "RPBE": 1858}, "methods'_range_as_%_of_their_mean": 3.0}, {"r²SCAN_wavenumber_cm⁻¹": 1195, "degeneracy": 1, "lies": "52% above the host's phonon bands", "shares_of_its_kinetic_energy": {"H#1": 0.96}, "moves_for_a_longest_of_1": {"H#1": "-0.42 -0.50 0.75"}, "changes_of_bonds_with_those_moves": {"H#1–Hf#2": -0.29, "H#1–Hf#3": -0.65, "H#1–O#4": 0.47, "H#1–O#5": 0.21, "H#1–Hf#6": 0.66}, "isotopes_in_r²SCAN": [{"change": "D in place of H at H#1", "wavenumber_cm⁻¹": 874, "shift_cm⁻¹": -321.2, "ratio_of_H's_to_D's": 1.368}], "by_method_cm⁻¹": {"r²SCAN": 1195, "HSE06": 1206, "PBEsol": 1163, "RPBE": 1188}, "methods'_range_as_%_of_their_mean": 3.6}, {"r²SCAN_wavenumber_cm⁻¹": 856, "degeneracy": 1, "lies": "9% above the host's phonon bands", "shares_of_its_kinetic_energy": {"H#1": 0.85, "O#5": 0.04, "O#4": 0.03}, "moves_for_a_longest_of_1": {"H#1": "0.88 -0.32 0.35", "O#5": "-0.01 -0.02 -0.05"}, "changes_of_bonds_with_those_moves": {"H#1–Hf#2": -0.18, "H#1–O#4": -0.28, "H#1–O#5": 0.78, "H#1–Hf#6": -0.71}, "isotopes_in_r²SCAN": [{"change": "D in place of H at H#1", "no_value": "It then mixes with other modes, or no longer counts as local."}], "by_method_cm⁻¹": {"r²SCAN": 856, "HSE06": 879, "PBEsol": 802, "RPBE": 840}, "methods'_range_as_%_of_their_mean": 9.1}], "light_atoms_in_r²SCAN": [{"atom": "H#1", "neighbours_Å": {"Hf#2": 1.871, "Hf#3": 1.922, "O#4": 2.118, "O#5": 2.234, "Hf#6": 2.257}, "principal_axes": [{"axis": "0.06 0.81 0.58", "force_constant_eV/Å²": 12.8, "own_wavenumber_cm⁻¹": 1859, "quartiles_cm⁻¹": [1870, 1870, 1870]}, {"axis": "0.40 0.51 -0.76", "force_constant_eV/Å²": 5.11, "own_wavenumber_cm⁻¹": 1174, "quartiles_cm⁻¹": [1190, 1190, 1190]}, {"axis": "0.91 -0.28 0.30", "force_constant_eV/Å²": 2.47, "own_wavenumber_cm⁻¹": 817, "quartiles_cm⁻¹": [860, 860, 860]}], "harmonic_zero_point_energy_saved_by_D_meV": 69}], "bonds_by_method_Å": {"mean from H#1 to Hf#2 and Hf#3": {"r²SCAN": 1.897, "HSE06": 1.901, "PBEsol": 1.915, "RPBE": 1.898}}, "host_crystal": {"primitive_cell_Å": ["0.0000 5.0301 0.0000", "0.0000 0.0000 5.0588", "5.2461 0.0000 0.0000"], "supercell_matrices": {"96 sites": [[0, 0, 2], [1, 2, 0], [-2, 0, 1]]}}, "run_times": ["r²SCAN relaxation, force constants and local modes, in VASP, in the small cell (96 atoms): 3,507 s on 16 vCPUs (AMD EPYC).", "HSE06 relaxation and displacements, in VASP, in the small cell (96 atoms): 5,502 s on 32 vCPUs (AMD EPYC).", "PBEsol relaxation and displacements, in VASP, in the small cell (96 atoms): 1,260 s on 16 vCPUs (AMD EPYC).", "RPBE relaxation and displacements, in VASP, in the small cell (96 atoms): 1,137 s on 16 vCPUs (AMD EPYC).", "r²SCAN single point at another spin, in VASP, in the small cell (96 atoms): 202 s on 32 vCPUs (Intel Xeon)."]}